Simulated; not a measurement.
{"material": "P6₃mc CdSe(10-10) on I4₁/a HfGeO₄(112)", "family": "junctions of semiconductors and insulators", "design": {"substrate": "HfGeO4", "film": "CdSe", "fit": 1}, "method": "One abrupt interface between two stoichiometric slabs in vacuum, at 0 K, with the film strained to the substrate. Indices are on the axes of each space group's standard setting. Each crystal was relaxed beforehand in r²SCAN+rVV10 in VASP. The learned potential PET-MAD ranked its faces and endings, and with D3 chose the arrangement, and but for magnetic metals and some other magnets set the film's thinning and inner displacements and each slab's far face, which DFT holds as they are. r²SCAN+rVV10 in our DFT code (PAW, 480 eV, dipole correction) relaxed up to 6 Å on each side of the interface, and the same atoms of each slab alone, for up to three pairs of endings. The values are those of the pair with the highest work of separation less the cost of its two cuts, which is the potential's less what the bare slabs gain in DFT. Band edges are those of the unstrained bulk crystals in HSE06, plus any spin–orbit shift from r²SCAN in VASP, lined up by the atoms' potentials in each slab's middle, and followed to the interface along any field there.", "check_against_measurements": {"summary": "The valence offsets were compared with published measurements on 103 pairs, whatever face was measured, and the conduction offsets on 40, many of them derived from measured gaps. They were 0.91 and 0.93 eV off (root mean square). Half of the valence offsets were within 0.38 eV, but 19 missed by over 1 eV, and the worst by 3.9 eV. Sorted afterwards, those with a face that is said to be made neutral by a partly filled plane, or with a warning of a field, did no better than predicting no change, and those with a gap of over 6 eV were about 1.2 eV off. The work and the dipole are unchecked. About a fifth of the library was added after this comparison: most of its magnets, ordered alloys and semimetals, every crystal of over 24 atoms, and those with Pr, Nd or a noble gas.", "properties": {"valence offset": {"bar": "missed, with a mean error in a change of 0.92 eV, against a bar of 0.35 and 1.76 for predicting no change", "least_change_taken_as_resolved": "0.95 eV"}, "conduction offset": {"bar": "missed, with a mean error in a change of 0.70 eV, against a bar of 0.35 and 1.42 for predicting no change", "least_change_taken_as_resolved": "0.95 eV"}}}, "known_limit": "Our DFT code often warns that a k-mesh, which is shifted off Γ, lacks the crystal's symmetry. For 107 bulk crystals with that warning, the HSE06 gaps were within 0.1 eV of VASP's. Its effect on the slabs is untested.", "warnings": ["Nothing tests how far the two crystals would react in time, or whether this interface could be grown. Other faces, endings or oxygen contents can give very different values."], "substrate": {"formula": "HfGeO4", "space_group": "I4_1/a", "lattice_lengths_A": [4.846, 4.846, 10.453], "face": "(112)", "cells_in_the_ending": 1, "outer_planes_before_relaxing": "O, O₂ at 0.4 Å, Hf₂Ge₂O at 1.1 Å, O at 1.3 Å", "on_the_relaxed_bare_face": "each element's outermost atom lies at a depth of 0.0 Å for O, 1.1 Å for Ge and 1.2 Å for Hf", "hse06_gap_eV": 6.24, "r2scan_rvv10_gap_without_spin_orbit_coupling_eV": 5.04, "spin_orbit_coupling_included": true, "bare_ionisation_energy_eV": 8.87, "bare_electron_affinity_eV": 2.63}, "film": {"formula": "CdSe", "space_group": "P6_3mc", "lattice_lengths_A": [4.328, 4.328, 7.049], "face": "(10-10)", "cells_in_the_ending": 1, "outer_planes_before_relaxing": "CdSe, CdSe at 1.2 Å", "on_the_relaxed_bare_face": "each element's outermost atom lies at a depth of 0.0 Å for Se and 0.9 Å for Cd", "note": "The lattice lengths are the unstrained crystal's, and the bare levels the strained film's.", "hse06_gap_eV": 1.46, "r2scan_rvv10_gap_without_spin_orbit_coupling_eV": 1.08, "spin_orbit_coupling_included": true, "bare_ionisation_energy_eV": 6.2, "bare_electron_affinity_eV": 4.74}, "fit": "3 cells of CdSe(10-10) on 2 of HfGeO₄(112), with [0001] along [1-10], in 85.7 Å² and 240 atoms; the film is strained by −2.8% and −3.8% in the plane and +3.6% along its normal", "values": {"valence_offset_eV": 2.84, "conduction_offset_eV": -1.95, "work_of_separation_J_per_m2": 0.48, "shortest_distance_across_A": 1.83, "interface_dipole_eV": 0.16, "alignment": "straddling (type I), with the lower conduction edge in CdSe and the higher valence edge in CdSe"}, "standard_errors": {}, "definitions": {"valence_offset_eV": "The film's valence edge less the substrate's.", "conduction_offset_eV": "The film's conduction edge less the substrate's.", "work_of_separation_J_per_m2": "The energy to part the interface into two relaxed slabs, with the film still strained.", "shortest_distance_across_A": "The shortest distance between an atom of the substrate and one of the film.", "interface_dipole_eV": "How far joining raises the film's levels against the substrate's, from where a common vacuum level puts them."}, "search": ["the learned potential PET-MAD, with D3's dispersion, relaxed 32 placings, and has a work of separation of 0.43 J/m² for this one", "HfGeO₄ ends, before relaxing and in one cell of its face, in O, O₂ at 0.4 Å, Hf₂Ge₂O at 1.1 Å, O at 1.3 Å", "CdSe ends, before relaxing and in one cell of its face, in CdSe, CdSe at 1.2 Å"], "other_endings": [], "bonding": "shortest distance across 1.83 Å (Se–O, the film's atom first); contacts within 1.17 times their covalent radii and 0.7 Å of both atoms' shortest: Se–O 1.2 per nm² at 1.83 Å, Cd–O 2.3 per nm² at 2.31 Å, Cd–Ge 1.2 per nm² at 2.59 Å, Se–Hf 2.3 per nm² at 2.97–2.98 Å", "structure": {"cell_A": [[0.0, 6.853, 0.0], [-12.499, 0.0, 0.0], [0.0, 0.0, 56.0]], "symbols": "O O O O Hf Hf Ge Ge O O O O O O O O Hf Hf Ge Ge O O O O O O O O Hf Hf Ge Ge O O O O O O O O Hf Hf Ge Ge O O O O O O O O Hf Hf Ge Ge O O O O O O O O Hf Hf Ge Ge O O O O O O O O Hf Hf Ge Ge O O O O O O O O Hf Hf Ge Ge O O O O O O O O Hf Hf Ge Ge O O O O O O O O Hf Hf Ge Ge O O O O O O O O Hf Hf Ge Ge O O O O O O O O Hf Hf Ge Ge O O O O O O O O Hf Hf Ge Ge O O O O O O O O Hf Hf Ge Ge O O O O Cd Se Cd Se Cd Se Cd Se Cd Se Cd Se Cd Se Cd Se Cd Se Cd Se Cd Se Cd Se Cd Se Cd Se Cd Se Cd Se Cd Se Cd Se Cd Se Cd Se Cd Se Cd Se Cd Se Cd Se Cd Se Cd Se Cd Se Cd Se Cd Se Cd Se Cd Se Cd Se Cd Se Cd Se Cd Se Cd Se", "substrate_atoms": 168, "positions_from_the_learned_potential_A": [[-3.55, 5.78, 6.89], [-3.78, 1.77, 7.34], [-1.54, 3.28, 7.16], [-1.06, 0.23, 7.52], [-1.98, 5.14, 7.94], [-4.92, 6.74, 8.0], [-1.98, 1.76, 7.88], [-4.87, 3.24, 8.08], [-5.82, 4.76, 7.87], [-5.72, 1.87, 8.74], [-3.5, 3.93, 8.91], [-3.22, 6.62, 9.16], [-1.85, 2.03, 9.68], [-1.55, 4.81, 10.04], [-5.74, 6.57, 10.03], [-5.38, 3.6, 10.66], [-0.07, 1.69, 10.82], [-3.13, 3.42, 10.88], [-0.03, 5.1, 10.87], [-3.15, 0.02, 10.89], [-4.09, 1.51, 11.06], [-3.68, 5.35, 11.61], [-1.59, 0.34, 11.65], [-1.37, 3.1, 11.99], [-6.16, 5.47, 12.6], [-5.94, 1.39, 12.93], [-3.85, 3.23, 12.98], [-3.49, 0.2, 13.53], [-4.39, 5.14, 13.73], [-1.26, 0.0, 13.73], [-4.39, 1.71, 13.73], [-1.26, 3.43, 13.73], [-2.17, 4.94, 13.93], [-1.81, 1.91, 14.47], [-5.96, 3.75, 14.52], [-5.74, 6.53, 14.85], [-4.28, 2.04, 15.46], [-4.06, 4.81, 15.8], [-1.97, 6.65, 15.84], [-1.61, 3.63, 16.39], [-2.51, 1.71, 16.59], [-5.64, 3.43, 16.59], [-2.51, 5.14, 16.59], [-5.64, 0.0, 16.59], [-0.29, 1.51, 16.79], [-6.18, 5.34, 17.34], [-4.08, 0.33, 17.38], [-3.86, 3.1, 17.72], [-2.4, 5.47, 18.33], [-2.18, 1.39, 18.66], [-0.09, 3.23, 18.71], [-5.98, 0.2, 19.26], [-0.63, 5.14, 19.46], [-3.76, 0.0, 19.46], [-0.63, 1.71, 19.46], [-3.76, 3.43, 19.46], [-4.66, 4.94, 19.66], [-4.3, 1.91, 20.2], [-2.21, 3.75, 20.25], [-1.99, 6.53, 20.58], [-0.55, 2.02, 21.21], [-0.32, 4.89, 21.57], [-4.45, 6.65, 21.58], [-4.05, 3.59, 22.14], [-5.09, 1.71, 22.25], [-1.8, 3.45, 22.31], [-4.98, 5.11, 22.29], [-1.7, 6.75, 22.28], [-2.67, 1.4, 22.7], [-2.39, 5.35, 23.12], [-0.29, 0.35, 23.19], [-0.1, 3.11, 23.47], [-4.87, 5.42, 24.04], [-4.68, 1.26, 24.29], [-2.55, 3.2, 24.41], [-2.25, 0.18, 25.3], [-3.14, 5.07, 25.16], [-6.32, 0.03, 25.11], [-2.99, 1.53, 24.54], [-6.15, 3.43, 25.25], [-0.96, 4.9, 25.49], [-0.45, 1.99, 26.01], [-4.52, 3.63, 26.02], [-4.62, 6.27, 26.36], [-9.8, 5.78, 6.89], [-10.02, 1.77, 7.34], [-7.79, 3.28, 7.16], [-7.31, 0.23, 7.52], [-8.23, 5.14, 7.94], [-11.17, 6.74, 8.0], [-8.23, 1.76, 7.88], [-11.12, 3.24, 8.08], [-12.07, 4.76, 7.87], [-11.97, 1.87, 8.74], [-9.75, 3.93, 8.91], [-9.47, 6.62, 9.16], [-8.1, 2.03, 9.68], [-7.8, 4.81, 10.04], [-11.99, 6.57, 10.03], [-11.63, 3.6, 10.66], [-6.32, 1.69, 10.82], [-9.38, 3.42, 10.88], [-6.28, 5.1, 10.87], [-9.4, 0.02, 10.89], [-10.34, 1.51, 11.06], [-9.93, 5.35, 11.61], [-7.84, 0.34, 11.65], [-7.62, 3.1, 11.99], [-12.41, 5.47, 12.6], [-12.19, 1.39, 12.93], [-10.1, 3.23, 12.98], [-9.74, 0.2, 13.53], [-10.64, 5.14, 13.73], [-7.51, 0.0, 13.73], [-10.64, 1.71, 13.73], [-7.51, 3.43, 13.73], [-8.42, 4.94, 13.93], [-8.06, 1.91, 14.47], [-12.21, 3.75, 14.52], [-11.99, 6.53, 14.85], [-10.53, 2.04, 15.46], [-10.31, 4.81, 15.8], [-8.22, 6.65, 15.84], [-7.86, 3.63, 16.39], [-8.76, 1.71, 16.59], [-11.89, 3.43, 16.59], [-8.76, 5.14, 16.59], [-11.89, 0.0, 16.59], [-6.54, 1.51, 16.79], [-12.43, 5.34, 17.34], [-10.33, 0.33, 17.38], [-10.11, 3.1, 17.72], [-8.65, 5.47, 18.33], [-8.43, 1.39, 18.66], [-6.34, 3.23, 18.71], [-12.23, 0.2, 19.26], [-6.88, 5.14, 19.46], [-10.01, 0.0, 19.46], [-6.88, 1.71, 19.46], [-10.01, 3.43, 19.46], [-10.91, 4.94, 19.66], [-10.55, 1.91, 20.2], [-8.46, 3.75, 20.25], [-8.24, 6.53, 20.58], [-6.79, 2.05, 21.19], [-6.54, 4.77, 21.55], [-10.71, 6.66, 21.58], [-10.35, 3.64, 22.11], [-11.21, 1.73, 22.38], [-8.14, 3.44, 22.4], [-11.21, 5.15, 22.33], [-8.18, 0.01, 22.32], [-9.02, 1.54, 22.47], [-8.69, 5.37, 23.11], [-6.59, 0.29, 23.05], [-6.32, 3.08, 23.5], [-11.18, 5.43, 24.04], [-10.85, 1.39, 24.38], [-8.77, 3.25, 24.47], [-8.38, 0.27, 25.01], [-9.41, 5.22, 25.25], [-12.34, 0.03, 25.3], [-9.44, 1.85, 25.46], [-12.37, 3.48, 25.23], [-7.06, 4.93, 25.57], [-6.51, 1.89, 26.1], [-10.81, 3.74, 25.96], [-10.74, 6.44, 26.24], [-8.8, 4.92, 48.16], [-8.8, 2.6, 49.11], [-6.71, 2.03, 47.63], [-6.71, 6.21, 47.37], [-10.88, 5.37, 44.87], [-10.88, 2.76, 45.05], [-8.8, 2.02, 43.62], [-8.8, 6.25, 43.57], [-8.8, 5.44, 41.06], [-8.8, 2.82, 41.11], [-6.71, 2.02, 39.73], [-6.71, 6.25, 39.68], [-10.88, 5.44, 37.17], [-10.88, 2.82, 37.22], [-8.8, 2.02, 35.85], [-8.8, 6.25, 35.8], [-8.8, 5.44, 33.29], [-8.8, 2.82, 33.34], [-6.71, 2.01, 31.98], [-6.69, 6.24, 31.93], [-10.81, 5.47, 29.35], [-10.85, 2.84, 29.49], [-8.93, 1.75, 28.02], [-8.66, 5.99, 28.05], [-0.46, 4.92, 48.16], [-0.46, 2.6, 49.11], [-10.88, 2.03, 47.63], [-10.88, 6.21, 47.37], [-2.55, 5.37, 44.87], [-2.55, 2.76, 45.05], [-0.46, 2.02, 43.62], [-0.46, 6.25, 43.57], [-0.46, 5.44, 41.06], [-0.46, 2.82, 41.11], [-10.88, 2.02, 39.73], [-10.88, 6.25, 39.68], [-2.55, 5.44, 37.17], [-2.55, 2.82, 37.22], [-0.46, 2.02, 35.85], [-0.46, 6.25, 35.8], [-0.46, 5.44, 33.29], [-0.46, 2.82, 33.34], [-10.88, 1.99, 31.95], [-10.87, 6.22, 31.92], [-2.44, 5.49, 29.5], [-2.7, 2.9, 29.38], [-0.48, 2.01, 28.3], [-0.45, 6.29, 28.17], [-4.63, 4.92, 48.16], [-4.63, 2.6, 49.11], [-2.55, 2.03, 47.63], [-2.55, 6.21, 47.37], [-6.71, 5.37, 44.87], [-6.71, 2.76, 45.05], [-4.63, 2.02, 43.62], [-4.63, 6.25, 43.57], [-4.63, 5.44, 41.06], [-4.63, 2.82, 41.11], [-2.55, 2.02, 39.73], [-2.55, 6.25, 39.68], [-6.71, 5.44, 37.17], [-6.71, 2.82, 37.22], [-4.63, 2.02, 35.85], [-4.63, 6.25, 35.8], [-4.63, 5.44, 33.29], [-4.63, 2.82, 33.34], [-2.55, 2.1, 31.9], [-2.56, 6.32, 31.96], [-6.69, 5.34, 29.48], [-6.9, 2.75, 29.48], [-4.87, 2.4, 27.92], [-4.6, 6.52, 28.18]], "relaxed_positions_A": [[-3.55, 5.78, 6.89], [-3.78, 1.77, 7.34], [-1.54, 3.28, 7.16], [-1.06, 0.23, 7.52], [-1.98, 5.14, 7.94], [-4.92, 6.74, 8.0], [-1.98, 1.76, 7.88], [-4.87, 3.24, 8.08], [-5.82, 4.76, 7.87], [-5.72, 1.87, 8.74], [-3.5, 3.93, 8.91], [-3.22, 6.62, 9.16], [-1.85, 2.03, 9.68], [-1.55, 4.81, 10.04], [-5.74, 6.57, 10.03], [-5.38, 3.6, 10.66], [-0.07, 1.69, 10.82], [-3.13, 3.42, 10.88], [-0.03, 5.1, 10.87], [-3.15, 0.02, 10.89], [-4.09, 1.51, 11.06], [-3.68, 5.35, 11.61], [-1.59, 0.34, 11.65], [-1.37, 3.1, 11.99], [-6.16, 5.47, 12.6], [-5.94, 1.39, 12.93], [-3.85, 3.23, 12.98], [-3.49, 0.2, 13.53], [-4.39, 5.14, 13.73], [-1.26, 0.0, 13.73], [-4.39, 1.71, 13.73], [-1.26, 3.43, 13.73], [-2.17, 4.94, 13.93], [-1.81, 1.91, 14.47], [-5.96, 3.75, 14.52], [-5.74, 6.53, 14.85], [-4.28, 2.04, 15.46], [-4.06, 4.81, 15.8], [-1.97, 6.65, 15.84], [-1.61, 3.63, 16.39], [-2.51, 1.71, 16.59], [-5.64, 3.43, 16.59], [-2.51, 5.14, 16.59], [-5.64, 0.0, 16.59], [-0.29, 1.51, 16.79], [-6.18, 5.34, 17.34], [-4.08, 0.33, 17.38], [-3.86, 3.1, 17.72], [-2.4, 5.47, 18.33], [-2.18, 1.39, 18.66], [-0.09, 3.23, 18.71], [-5.98, 0.2, 19.26], [-0.63, 5.14, 19.46], [-3.76, 0.0, 19.46], [-0.63, 1.71, 19.46], [-3.76, 3.43, 19.46], [-4.66, 4.94, 19.66], [-4.3, 1.91, 20.2], [-2.21, 3.75, 20.25], [-1.99, 6.53, 20.58], [-0.56, 2.02, 21.2], [-0.32, 4.88, 21.56], [-4.45, 6.65, 21.57], [-4.06, 3.59, 22.13], [-5.09, 1.71, 22.26], [-1.81, 3.45, 22.32], [-4.99, 5.11, 22.3], [-1.72, 6.76, 22.29], [-2.69, 1.41, 22.7], [-2.4, 5.35, 23.12], [-0.31, 0.35, 23.18], [-0.11, 3.12, 23.47], [-4.87, 5.42, 24.04], [-4.69, 1.26, 24.28], [-2.57, 3.21, 24.41], [-2.27, 0.18, 25.29], [-3.15, 5.07, 25.18], [-6.33, 0.02, 25.1], [-3.01, 1.54, 24.56], [-6.17, 3.41, 25.26], [-0.97, 4.91, 25.49], [-0.47, 1.99, 26.01], [-4.53, 3.62, 26.01], [-4.63, 6.26, 26.36], [-9.8, 5.78, 6.89], [-10.02, 1.77, 7.34], [-7.79, 3.28, 7.16], [-7.31, 0.23, 7.52], [-8.23, 5.14, 7.94], [-11.17, 6.74, 8.0], [-8.23, 1.76, 7.88], [-11.12, 3.24, 8.08], [-12.07, 4.76, 7.87], [-11.97, 1.87, 8.74], [-9.75, 3.93, 8.91], [-9.47, 6.62, 9.16], [-8.1, 2.03, 9.68], [-7.8, 4.81, 10.04], [-11.99, 6.57, 10.03], [-11.63, 3.6, 10.66], [-6.32, 1.69, 10.82], [-9.38, 3.42, 10.88], [-6.28, 5.1, 10.87], [-9.4, 0.02, 10.89], [-10.34, 1.51, 11.06], [-9.93, 5.35, 11.61], [-7.84, 0.34, 11.65], [-7.62, 3.1, 11.99], [-12.41, 5.47, 12.6], [-12.19, 1.39, 12.93], [-10.1, 3.23, 12.98], [-9.74, 0.2, 13.53], [-10.64, 5.14, 13.73], [-7.51, 0.0, 13.73], [-10.64, 1.71, 13.73], [-7.51, 3.43, 13.73], [-8.42, 4.94, 13.93], [-8.06, 1.91, 14.47], [-12.21, 3.75, 14.52], [-11.99, 6.53, 14.85], [-10.53, 2.04, 15.46], [-10.31, 4.81, 15.8], [-8.22, 6.65, 15.84], [-7.86, 3.63, 16.39], [-8.76, 1.71, 16.59], [-11.89, 3.43, 16.59], [-8.76, 5.14, 16.59], [-11.89, 0.0, 16.59], [-6.54, 1.51, 16.79], [-12.43, 5.34, 17.34], [-10.33, 0.33, 17.38], [-10.11, 3.1, 17.72], [-8.65, 5.47, 18.33], [-8.43, 1.39, 18.66], [-6.34, 3.23, 18.71], [-12.23, 0.2, 19.26], [-6.88, 5.14, 19.46], [-10.01, 0.0, 19.46], [-6.88, 1.71, 19.46], [-10.01, 3.43, 19.46], [-10.91, 4.94, 19.66], [-10.55, 1.91, 20.2], [-8.46, 3.75, 20.25], [-8.24, 6.53, 20.58], [-6.79, 2.05, 21.18], [-6.54, 4.78, 21.54], [-10.71, 6.66, 21.57], [-10.36, 3.64, 22.1], [-11.22, 1.72, 22.39], [-8.14, 3.44, 22.41], [-11.22, 5.15, 22.33], [-8.19, 0.01, 22.33], [-9.03, 1.54, 22.46], [-8.7, 5.36, 23.09], [-6.59, 0.29, 23.04], [-6.32, 3.08, 23.5], [-11.19, 5.44, 24.04], [-10.86, 1.39, 24.38], [-8.78, 3.24, 24.46], [-8.39, 0.26, 24.97], [-9.42, 5.21, 25.25], [-12.36, 0.02, 25.31], [-9.43, 1.83, 25.47], [-12.39, 3.48, 25.24], [-7.07, 4.92, 25.55], [-6.52, 1.87, 26.09], [-10.83, 3.76, 25.96], [-10.74, 6.45, 26.22], [-8.81, 4.93, 48.2], [-8.81, 2.6, 49.14], [-6.73, 2.03, 47.66], [-6.73, 6.22, 47.4], [-10.89, 5.38, 44.9], [-10.9, 2.76, 45.08], [-8.81, 2.02, 43.65], [-8.81, 6.25, 43.6], [-8.81, 5.45, 41.09], [-8.81, 2.83, 41.14], [-6.73, 2.02, 39.77], [-6.73, 6.25, 39.71], [-10.9, 5.45, 37.2], [-10.89, 2.83, 37.25], [-8.81, 2.02, 35.88], [-8.81, 6.25, 35.83], [-8.81, 5.45, 33.32], [-8.81, 2.83, 33.37], [-6.73, 2.02, 32.01], [-6.7, 6.24, 31.95], [-10.84, 5.48, 29.35], [-10.88, 2.84, 29.54], [-9.0, 1.75, 28.02], [-8.67, 5.95, 28.03], [-0.48, 4.93, 48.2], [-0.48, 2.6, 49.14], [-10.9, 2.03, 47.66], [-10.9, 6.22, 47.4], [-2.56, 5.38, 44.9], [-2.56, 2.76, 45.08], [-0.48, 2.02, 43.65], [-0.48, 6.25, 43.6], [-0.48, 5.45, 41.09], [-0.48, 2.83, 41.14], [-10.89, 2.02, 39.77], [-10.9, 6.25, 39.71], [-2.56, 5.45, 37.2], [-2.56, 2.83, 37.25], [-0.48, 2.02, 35.88], [-0.48, 6.25, 35.83], [-0.48, 5.45, 33.32], [-0.48, 2.83, 33.37], [-10.89, 1.98, 32.0], [-10.89, 6.22, 31.93], [-2.48, 5.51, 29.51], [-2.72, 2.91, 29.39], [-0.49, 2.03, 28.32], [-0.49, 6.3, 28.16], [-4.64, 4.93, 48.2], [-4.65, 2.6, 49.14], [-2.56, 2.03, 47.66], [-2.56, 6.22, 47.4], [-6.73, 5.38, 44.9], [-6.73, 2.76, 45.08], [-4.64, 2.02, 43.65], [-4.65, 6.25, 43.6], [-4.65, 5.45, 41.09], [-4.65, 2.83, 41.14], [-2.56, 2.02, 39.77], [-2.56, 6.25, 39.71], [-6.73, 5.45, 37.2], [-6.73, 2.83, 37.25], [-4.64, 2.02, 35.88], [-4.65, 6.25, 35.83], [-4.65, 5.45, 33.32], [-4.65, 2.83, 33.37], [-2.56, 2.11, 31.94], [-2.58, 6.32, 31.97], [-6.74, 5.29, 29.53], [-6.92, 2.69, 29.49], [-4.88, 2.39, 27.94], [-4.65, 6.53, 28.16]], "largest_force_eV_per_A": 0.061}, "run_times": ["structure search with the learned potential PET-MAD and D3 (240 atoms): 866 s on 16 vCPUs (AMD EPYC).", "r²SCAN+rVV10 potentials and edges of a bulk crystal in our DFT code, 2 runs (4 to 12 atoms): 6 s each on 16 vCPUs (AMD EPYC).", "HSE06 band edges of a bulk crystal in our DFT code, 2 runs (4 to 12 atoms): 11 to 26 s each on 16 vCPUs (AMD EPYC, Intel Xeon).", "r²SCAN+rVV10 relaxation of a slab in our DFT code, 3 runs (72 to 240 atoms): 79 to 1,551 s each on 16 vCPUs (Intel Xeon).", "r²SCAN+rVV10 single point of a slab in our DFT code, 3 runs (72 to 240 atoms): 110 to 1,278 s each on 16 vCPUs (Intel Xeon)."]}